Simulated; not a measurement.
{"series": "Pairs of a vacancy of Si with a defect on a site of Si in silicon, at the charge +1", "what_changes": "the partner", "about": "These values are gathered from the members' own records, and the series may have further members that aren't given here. A pair of members is compared in the methods that have both. The methods disagree on it if two put it in opposite orders, each by more than any stated margin, and it's otherwise too close to tell if one is within that margin. Signs are counted likewise. A percentage is null where the mean size is within the margin. Agreement between methods doesn't show that they're right.", "quantities": [{"quantity": "the relaxation volume with the Fermi level tied to the conduction band's edge, in Å³", "methods_and_checks": ["Plane-wave PAW DFT, from supercells' stresses, with each method on its own lattice. Against measurements, and as a share of their mean size, HSE06 missed the volumes of 12 dopants in Si, Ge, GaAs and diamond by 20% on average, the pressure shifts of 16 levels in Si, Ge, GaAs and InP by 19%, and the traceless dipoles of 6 defects in Si and diamond by 26%, with every clear sign right. Most of those levels' shifts are largely the band's own. No other host was checked, and so no oxide or nitride."], "members": [{"member": "Al on a site of Si", "note": "The stress and the energies under pressure disagree on this volume.", "HSE06": -10.6}, {"member": "As on a site of Si", "HSE06": -14.5, "HSEsol": -16.2}, {"member": "B on a site of Si", "HSE06": -19.6, "DD-r²SCAN": -19.3, "r²SCAN": -19.7}, {"member": "Bi on a site of Si", "HSE06": -0.4, "DD-r²SCAN": 0.0, "r²SCAN": -1.1}, {"member": "C on a site of Si", "HSE06": -26.7, "DD-r²SCAN": -26.2, "r²SCAN": -26.6}, {"member": "Ga on a site of Si", "HSE06": -6.3, "DD-r²SCAN": -6.3, "r²SCAN": -6.7}, {"member": "Ge on a site of Si", "HSE06": -10.5, "DD-r²SCAN": -9.0, "r²SCAN": -9.5}, {"member": "In on a site of Si", "HSE06": -14.4, "DD-r²SCAN": -14.0, "r²SCAN": -13.9}, {"member": "N on a site of Si", "HSE06": -31.4, "DD-r²SCAN": -30.7, "r²SCAN": -30.7}, {"member": "S on a site of Si", "HSE06": -18.4, "DD-r²SCAN": -17.3, "r²SCAN": -17.0}, {"member": "Sb on a site of Si", "HSE06": -9.1, "DD-r²SCAN": -7.5, "r²SCAN": -7.1}, {"member": "Se on a site of Si", "HSE06": -14.4, "DD-r²SCAN": -13.0, "r²SCAN": -12.7}, {"member": "Sn on a site of Si", "HSE06": -13.0, "DD-r²SCAN": -12.4, "r²SCAN": -12.3}, {"member": "Te on a site of Si", "HSE06": -8.1, "DD-r²SCAN": -6.2, "r²SCAN": -5.7}, {"member": "a vacancy of Si", "HSE06": -27.4, "DD-r²SCAN": -25.6, "r²SCAN": -25.0}], "agreement": {"margin": 0.7, "all methods": {"on_each_member's_sign": {"agree": 13, "disagree": 0, "too_close_to_tell": 1}, "on_each_pair's_order": {"agree": 73, "disagree": 1, "too_close_to_tell": 4}}, "DD-r²SCAN against HSE06": {"on_each_member's_sign": {"agree": 12, "disagree": 0, "too_close_to_tell": 1}, "on_each_pair's_order": {"agree": 74, "disagree": 0, "too_close_to_tell": 4}, "mean_difference": 0.938, "mean_absolute_difference_as_percent_of_the_mean_size": 6.1, "mean_absolute_difference_in_changes_between_members_as_percent_of_their_mean_size": 7.1}, "r²SCAN against HSE06": {"on_each_member's_sign": {"agree": 12, "disagree": 0, "too_close_to_tell": 1}, "on_each_pair's_order": {"agree": 73, "disagree": 1, "too_close_to_tell": 4}, "mean_difference": 0.9, "mean_absolute_difference_as_percent_of_the_mean_size": 7.1, "mean_absolute_difference_in_changes_between_members_as_percent_of_their_mean_size": 11.6}}}]}